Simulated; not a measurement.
{"formula": "Y2Ti3Sn4", "space_group": "Pnma", "property": "magnetic ground state among collinear orders", "method": {"name": "r²SCAN", "program": "dft", "known_error": "On metals with no moment on V to Ni or in an f shell in our tests, it told rightly whether a magnet has a net moment or is an antiferromagnet in 4 of 7, gave moments to 7 of 18 that have no magnetic order, and made weak magnets' moments several times too large. Its competing phases and elements may have used any of our builds. Put on one zero, their energies agreed within 0.13 meV per atom in nine of ten, but about one magnetic run in fifty ended in another state."}, "notes": ["The moments are spins alone, and a site's is that within a sphere whose radius is about 0.4 of its atom's shortest bond.", "A label such as Ti1 counts that element's sites, in the structure's order.", "The values with spin–orbit coupling rest on a further run, with no atom moved and the spins started along c. All the others leave it out.", "r²SCAN can give a metal moments that are too large, or that the real one lacks, and can choose the wrong order."], "caution": "Some of these results are doubtful; see the notes after them.", "structure": {"cell": {"a": 7.48, "b": 14.291, "c": 7.618}, "sites": [["Y", "8d", 0.0131, 0.0931, 0.1745], ["Ti", "4c", 0.1684, 0.25, 0.5142], ["Ti", "8d", 0.1551, 0.6282, 0.3397], ["Sn", "4c", 0.0368, 0.25, 0.8713], ["Sn", "4c", 0.3164, 0.25, 0.1464], ["Sn", "8d", 0.1813, 0.0441, 0.547]], "relaxed_in": "r²SCAN", "starting_structure": "a guess, made by putting other elements into another crystal's structure, and relaxing or resizing it with learned potentials"}, "values": {"magnetic_order": "ferromagnetic", "kind_of_order_is_decided_in_this_method": true, "net_moment_μB_per_formula_unit": 2.8, "magnetisation_T": 0.16, "site_moments_μB": {"Y": 0.05, "Ti1": 0.88, "Ti2": 0.63, "Sn1": -0.05, "Sn2": -0.07, "Sn3": -0.05}, "spin_polarisation_at_fermi_level_percent": -4, "with_spin_orbit": {"sizes_of_spin_moments_μB": {"Ti": {"from": 0.65, "to": 0.9}}, "net_spin_moment_μB_per_formula_unit": 2.87}, "without_it_on_the_same_k_points": {"sizes_of_spin_moments_μB": {"Ti": {"from": 0.65, "to": 0.9}}, "net_spin_moment_μB_per_formula_unit": 2.86}, "list_of_orders": [{"order": "parallel spins", "energy_meV_per_magnetic_atom": 0}, {"order": "spins opposed in none of the Ti1–Ti2 pairs at 3.18 Å, none at 3.30 Å, none of the Ti2–Ti2 pairs at 3.98 Å and all at 4.98 Å", "energy_meV_per_magnetic_atom": 12.1}, {"order": "spins opposed in none of the Ti1–Ti2 pairs at 3.18 Å, none at 3.30 Å, none of the Ti2–Ti2 pairs at 3.98 Å and half at 4.98 Å", "energy_meV_per_magnetic_atom": 16.5}, {"order": "spins opposed in all of the Ti1–Ti2 pairs at 3.18 Å, none at 3.30 Å, all of the Ti2–Ti2 pairs at 3.98 Å and none at 4.98 Å (0.3 to 0.9 μB on Ti)", "energy_meV_per_magnetic_atom": 36}]}, "ground_state": {"method": "r²SCAN", "program": "dft", "energy_above_hull_meV_per_atom": 0}, "notes_on_the_results": {"notes": ["By their coarse meshes of k-points, the list's energies can be several meV off.", "The polarisation is averaged over about 0.1 eV, and is negative since it favours the minority spin.", "This is the lowest state found from 14 collinear starts. The list's distances and energies, per Ti, are from rougher runs with fewer k-points, on the structure relaxed from parallel spins. With the two compared states relaxed and with the full k-points, the best other state lies 10.4 meV per Ti higher. The list leaves out further states, from +33 up."]}}